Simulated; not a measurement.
{"formula": "Zr2(PO4)2(SeO4)", "space_group": "Cc", "property": "infrared spectrum", "method": {"name": "r²SCAN, from the harmonic vibrations at Γ and the Born charges", "program": "dft", "known_error": "In our tests of r²SCAN on 200 measured infrared and Raman lines of 41 crystals, half of the frequencies were within 1.6% and nine in ten within 7%, soft ones worst, but no intensity was compared with a measurement."}, "notes": ["By symmetry, the optical modes are 49A′ + 50A″, seen in both Raman and infrared spectra.", "Only a few kinds of bond are examined in naming a mode's motion, so it may also stretch others.", "The lines are at their harmonic, transverse frequencies, and a negative one is imaginary. Stability away from Γ wasn't calculated. Intensities are areas, averaged over directions and for a mole of the formula as it's written. A relative one has the largest as 100. Brackets give the direction of the field that is absorbed. Only the main shares of the kinetic energy are given.", "The remaining notes are on the crystal's structure and ground state.", "The gap in r²SCAN is typically 20 to 30% too narrow, by our tests."], "caution": "Some of these results are doubtful; see the notes after them.", "structure": {"cell": {"a": 15.538, "b": 9.019, "c": 9.275, "beta": 124.07}, "sites": [["Zr", "4a", 0, 0.2306, 0], ["Zr", "4a", 0.2155, 0.2543, 0.6441], ["P", "4a", 0.1124, 0.0274, 0.8272], ["P", "4a", 0.2472, 0.3933, 0.3257], ["Se", "4a", 0.4588, 0.0964, 0.8075], ["O", "4a", 0.0332, 0.068, 0.1702], ["O", "4a", 0.0485, 0.1234, 0.8715], ["O", "4a", 0.0617, 0.3231, 0.4692], ["O", "4a", 0.1473, 0.3209, 0.1747], ["O", "4a", 0.1702, 0.1279, 0.7764], ["O", "4a", 0.1859, 0.072, 0.4809], ["O", "4a", 0.2422, 0.4389, 0.7904], ["O", "4a", 0.2549, 0.368, 0.4967], ["O", "4a", 0.3447, 0.3296, 0.3446], ["O", "4a", 0.3646, 0.1668, 0.8156], ["O", "4a", 0.463, 0.0821, 0.3317], ["O", "4a", 0.4433, 0.127, 0.6218]], "relaxed_in": "r²SCAN", "starting_structure": "a guess, made by putting other elements into another crystal's structure, and relaxing or resizing it with learned potentials"}, "values": {"infrared_active_lines": 99, "strongest_line_cm-1": 994, "its_intensity_km_per_mol": 1961, "total_intensity_km_per_mol": 20366, "highest_polar_longitudinal_frequency_cm-1": 1202, "lines": [{"frequency_cm-1": -22, "symmetry": "A″ (∥ b)", "relative_intensity": 0, "raman_active": true, "kinetic_energy": "O 97%", "motion": "turns SeO₄ groups"}, {"frequency_cm-1": 63, "symmetry": "A″ (∥ b)", "relative_intensity": 0, "raman_active": true, "kinetic_energy": "O 90%"}, {"frequency_cm-1": 66, "symmetry": "A′ (⊥ b)", "relative_intensity": 0, "raman_active": true, "kinetic_energy": "O 84%"}, {"frequency_cm-1": 77, "symmetry": "A″ (∥ b)", "relative_intensity": 0, "raman_active": true, "kinetic_energy": "O 70%, Se 25%"}, {"frequency_cm-1": 78, "symmetry": "A′ (⊥ b)", "relative_intensity": 0, "raman_active": true, "kinetic_energy": "O 83%", "motion": "turns SeO₄ groups"}, {"frequency_cm-1": 98, "symmetry": "A′ (⊥ b)", "relative_intensity": 0, "raman_active": true, "kinetic_energy": "O 78%, Se 16%"}, {"frequency_cm-1": 104, "symmetry": "A′ (⊥ b)", "relative_intensity": 0, "raman_active": true, "kinetic_energy": "O 54%, Zr 22%, Se 20%"}, {"frequency_cm-1": 106, "symmetry": "A″ (∥ b)", "relative_intensity": 0, "raman_active": true, "kinetic_energy": "O 77%"}, {"frequency_cm-1": 107, "symmetry": "A′ (⊥ b)", "relative_intensity": 0, "raman_active": true, "kinetic_energy": "O 50%, Zr 40%"}, {"frequency_cm-1": 110, "symmetry": "A″ (∥ b)", "relative_intensity": 0, "raman_active": true, "kinetic_energy": "O 59%, Se 24%"}, {"frequency_cm-1": 118, "symmetry": "A″ (∥ b)", "relative_intensity": 0, "raman_active": true, "kinetic_energy": "Zr 40%, O 36%"}, {"frequency_cm-1": 121, "symmetry": "A′ (⊥ b)", "relative_intensity": 0, "raman_active": true, "kinetic_energy": "O 76%"}, {"frequency_cm-1": 125, "symmetry": "A′ (⊥ b)", "relative_intensity": 0, "raman_active": true, "kinetic_energy": "Zr 40%, O 36%, P 16%"}, {"frequency_cm-1": 128, "symmetry": "A′ (⊥ b)", "relative_intensity": 0, "raman_active": true, "kinetic_energy": "O 72%"}, {"frequency_cm-1": 129, "symmetry": "A″ (∥ b)", "relative_intensity": 0, "raman_active": true, "kinetic_energy": "O 52%, Zr 25%, P 17%"}, {"frequency_cm-1": 148, "symmetry": "A′ (⊥ b)", "relative_intensity": 2, "raman_active": true, "kinetic_energy": "O 56%, P 22%, Zr 20%", "motion": "shifts PO₄ groups"}, {"frequency_cm-1": 149, "symmetry": "A″ (∥ b)", "relative_intensity": 0, "raman_active": true, "kinetic_energy": "O 45%, Zr 34%, P 17%"}, {"frequency_cm-1": 151, "symmetry": "A″ (∥ b)", "relative_intensity": 0, "raman_active": true, "kinetic_energy": "O 59%, Zr 25%"}, {"frequency_cm-1": 152, "symmetry": "A′ (⊥ b)", "relative_intensity": 1, "raman_active": true, "kinetic_energy": "O 57%, P 23%, Zr 19%", "motion": "shifts PO₄ groups"}, {"frequency_cm-1": 171, "symmetry": "A″ (∥ b)", "relative_intensity": 0, "raman_active": true, "kinetic_energy": "O 75%, Zr 15%"}, {"frequency_cm-1": 171, "symmetry": "A′ (⊥ b)", "relative_intensity": 0, "raman_active": true, "kinetic_energy": "O 87%", "motion": "turns PO₄ groups"}, {"frequency_cm-1": 180, "symmetry": "A″ (∥ b)", "relative_intensity": 0, "raman_active": true, "kinetic_energy": "O 88%", "motion": "turns PO₄ groups"}, {"frequency_cm-1": 185, "symmetry": "A″ (∥ b)", "relative_intensity": 0, "raman_active": true, "kinetic_energy": "O 83%", "motion": "turns PO₄ groups"}, {"frequency_cm-1": 199, "symmetry": "A′ (⊥ b)", "relative_intensity": 3, "raman_active": true, "kinetic_energy": "O 91%", "motion": "turns PO₄ groups"}, {"frequency_cm-1": 212, "symmetry": "A″ (∥ b)", "relative_intensity": 3, "raman_active": true, "kinetic_energy": "O 85%", "motion": "turns PO₄ groups"}, {"frequency_cm-1": 216, "symmetry": "A′ (⊥ b)", "relative_intensity": 13, "raman_active": true, "kinetic_energy": "O 75%, Zr 21%"}, {"frequency_cm-1": 218, "symmetry": "A″ (∥ b)", "relative_intensity": 1, "raman_active": true, "kinetic_energy": "O 73%"}, {"frequency_cm-1": 222, "symmetry": "A′ (⊥ b)", "relative_intensity": 4, "raman_active": true, "kinetic_energy": "O 84%", "motion": "turns PO₄ groups"}, {"frequency_cm-1": 224, "symmetry": "A″ (∥ b)", "relative_intensity": 2, "raman_active": true, "kinetic_energy": "O 49%, Zr 47%"}, {"frequency_cm-1": 230, "symmetry": "A′ (⊥ b)", "relative_intensity": 1, "raman_active": true, "kinetic_energy": "O 75%"}, {"frequency_cm-1": 231, "symmetry": "A″ (∥ b)", "relative_intensity": 0, "raman_active": true, "kinetic_energy": "Zr 47%, O 46%"}, {"frequency_cm-1": 238, "symmetry": "A′ (⊥ b)", "relative_intensity": 4, "raman_active": true, "kinetic_energy": "O 51%, Zr 48%"}, {"frequency_cm-1": 251, "symmetry": "A″ (∥ b)", "relative_intensity": 7, "raman_active": true, "kinetic_energy": "O 76%"}, {"frequency_cm-1": 256, "symmetry": "A″ (∥ b)", "relative_intensity": 0, "raman_active": true, "kinetic_energy": "O 55%, Zr 40%"}, {"frequency_cm-1": 260, "symmetry": "A′ (⊥ b)", "relative_intensity": 7, "raman_active": true, "kinetic_energy": "O 64%, Zr 31%"}, {"frequency_cm-1": 264, "symmetry": "A′ (⊥ b)", "relative_intensity": 20, "raman_active": true, "kinetic_energy": "O 49%, Zr 48%"}, {"frequency_cm-1": 268, "symmetry": "A′ (⊥ b)", "relative_intensity": 20, "raman_active": true, "kinetic_energy": "O 63%, Zr 28%"}, {"frequency_cm-1": 268, "symmetry": "A″ (∥ b)", "relative_intensity": 0, "raman_active": true, "kinetic_energy": "Zr 49%, O 47%"}, {"frequency_cm-1": 274, "symmetry": "A″ (∥ b)", "relative_intensity": 4, "raman_active": true, "kinetic_energy": "O 50%, Zr 39%"}, {"frequency_cm-1": 286, "symmetry": "A′ (⊥ b)", "relative_intensity": 36, "raman_active": true, "kinetic_energy": "O 64%, Zr 31%"}, {"frequency_cm-1": 292, "symmetry": "A″ (∥ b)", "relative_intensity": 55, "raman_active": true, "kinetic_energy": "O 66%, Zr 27%"}, {"frequency_cm-1": 307, "symmetry": "A′ (⊥ b)", "relative_intensity": 12, "raman_active": true, "kinetic_energy": "O 91%", "motion": "bends SeO₄ groups"}, {"frequency_cm-1": 314, "symmetry": "A′ (⊥ b)", "relative_intensity": 19, "raman_active": true, "kinetic_energy": "O 75%, Zr 18%"}, {"frequency_cm-1": 321, "symmetry": "A′ (⊥ b)", "relative_intensity": 27, "raman_active": true, "kinetic_energy": "O 79%, Zr 18%"}, {"frequency_cm-1": 322, "symmetry": "A″ (∥ b)", "relative_intensity": 4, "raman_active": true, "kinetic_energy": "O 81%"}, {"frequency_cm-1": 326, "symmetry": "A″ (∥ b)", "relative_intensity": 0, "raman_active": true, "kinetic_energy": "O 84%"}, {"frequency_cm-1": 349, "symmetry": "A″ (∥ b)", "relative_intensity": 5, "raman_active": true, "kinetic_energy": "O 81%"}, {"frequency_cm-1": 349, "symmetry": "A′ (⊥ b)", "relative_intensity": 0, "raman_active": true, "kinetic_energy": "O 86%", "motion": "bends SeO₄ groups"}, {"frequency_cm-1": 355, "symmetry": "A″ (∥ b)", "relative_intensity": 0, "raman_active": true, "kinetic_energy": "O 82%", "motion": "bends SeO₄ groups"}, {"frequency_cm-1": 373, "symmetry": "A″ (∥ b)", "relative_intensity": 1, "raman_active": true, "kinetic_energy": "O 65%, Se 24%", "motion": "bends SeO₄ groups"}, {"frequency_cm-1": 378, "symmetry": "A′ (⊥ b)", "relative_intensity": 1, "raman_active": true, "kinetic_energy": "O 61%, Se 30%", "motion": "bends SeO₄ groups"}, {"frequency_cm-1": 382, "symmetry": "A″ (∥ b)", "relative_intensity": 2, "raman_active": true, "kinetic_energy": "O 92%", "motion": "bends PO₄ groups"}, {"frequency_cm-1": 397, "symmetry": "A′ (⊥ b)", "relative_intensity": 0, "raman_active": true, "kinetic_energy": "O 94%", "motion": "bends PO₄ groups"}, {"frequency_cm-1": 401, "symmetry": "A′ (⊥ b)", "relative_intensity": 0, "raman_active": true, "kinetic_energy": "O 95%", "motion": "bends PO₄ groups"}, {"frequency_cm-1": 402, "symmetry": "A″ (∥ b)", "relative_intensity": 0, "raman_active": true, "kinetic_energy": "O 75%, Se 19%", "motion": "bends SeO₄ groups"}, {"frequency_cm-1": 406, "symmetry": "A″ (∥ b)", "relative_intensity": 3, "raman_active": true, "kinetic_energy": "O 94%", "motion": "bends PO₄ groups"}, {"frequency_cm-1": 413, "symmetry": "A′ (⊥ b)", "relative_intensity": 0, "raman_active": true, "kinetic_energy": "O 96%", "motion": "bends PO₄ groups"}, {"frequency_cm-1": 421, "symmetry": "A′ (⊥ b)", "relative_intensity": 0, "raman_active": true, "kinetic_energy": "O 85%", "motion": "bends PO₄ groups"}, {"frequency_cm-1": 421, "symmetry": "A″ (∥ b)", "relative_intensity": 1, "raman_active": true, "kinetic_energy": "O 88%", "motion": "bends PO₄ groups"}, {"frequency_cm-1": 428, "symmetry": "A′ (⊥ b)", "relative_intensity": 2, "raman_active": true, "kinetic_energy": "O 79%"}, {"frequency_cm-1": 432, "symmetry": "A″ (∥ b)", "relative_intensity": 0, "raman_active": true, "kinetic_energy": "O 97%", "motion": "bends PO₄ groups"}, {"frequency_cm-1": 475, "symmetry": "A′ (⊥ b)", "relative_intensity": 7, "raman_active": true, "kinetic_energy": "O 70%, Se 27%", "motion": "bends SeO₄ groups"}, {"frequency_cm-1": 495, "symmetry": "A″ (∥ b)", "relative_intensity": 0, "raman_active": true, "kinetic_energy": "O 68%, Se 23%", "motion": "bends SeO₄ groups"}, {"frequency_cm-1": 550, "symmetry": "A′ (⊥ b)", "relative_intensity": 0, "raman_active": true, "kinetic_energy": "O 55%, P 43%", "motion": "bends PO₄ groups"}, {"frequency_cm-1": 568, "symmetry": "A″ (∥ b)", "relative_intensity": 0, "raman_active": true, "kinetic_energy": "O 59%, P 40%", "motion": "bends PO₄ groups"}, {"frequency_cm-1": 569, "symmetry": "A″ (∥ b)", "relative_intensity": 0, "raman_active": true, "kinetic_energy": "O 60%, P 39%", "motion": "bends PO₄ groups"}, {"frequency_cm-1": 572, "symmetry": "A′ (⊥ b)", "relative_intensity": 0, "raman_active": true, "kinetic_energy": "O 52%, P 43%", "motion": "bends PO₄ groups"}, {"frequency_cm-1": 578, "symmetry": "A″ (∥ b)", "relative_intensity": 0, "raman_active": true, "kinetic_energy": "O 58%, P 35%", "motion": "bends PO₄ groups"}, {"frequency_cm-1": 580, "symmetry": "A′ (⊥ b)", "relative_intensity": 0, "raman_active": true, "kinetic_energy": "O 62%, P 32%", "motion": "bends PO₄ groups"}, {"frequency_cm-1": 595, "symmetry": "A′ (⊥ b)", "relative_intensity": 0, "raman_active": true, "kinetic_energy": "O 54%, P 38%", "motion": "bends PO₄ groups"}, {"frequency_cm-1": 595, "symmetry": "A″ (∥ b)", "relative_intensity": 0, "raman_active": true, "kinetic_energy": "O 51%, P 43%", "motion": "bends PO₄ groups"}, {"frequency_cm-1": 612, "symmetry": "A′ (⊥ b)", "relative_intensity": 6, "raman_active": true, "kinetic_energy": "O 63%, P 36%", "motion": "bends PO₄ groups"}, {"frequency_cm-1": 623, "symmetry": "A″ (∥ b)", "relative_intensity": 0, "raman_active": true, "kinetic_energy": "O 66%, P 30%", "motion": "bends PO₄ groups"}, {"frequency_cm-1": 639, "symmetry": "A″ (∥ b)", "relative_intensity": 0, "raman_active": true, "kinetic_energy": "O 65%, P 30%", "motion": "bends PO₄ groups"}, {"frequency_cm-1": 640, "symmetry": "A′ (⊥ b)", "relative_intensity": 1, "raman_active": true, "kinetic_energy": "O 64%, P 31%", "motion": "bends PO₄ groups"}, {"frequency_cm-1": 878, "symmetry": "A′ (⊥ b)", "relative_intensity": 78, "raman_active": true, "kinetic_energy": "O 82%, Se 17%", "motion": "stretches Se–O antisymmetrically"}, {"frequency_cm-1": 902, "symmetry": "A″ (∥ b)", "relative_intensity": 19, "raman_active": true, "kinetic_energy": "O 82%", "motion": "stretches Se–O antisymmetrically"}, {"frequency_cm-1": 912, "symmetry": "A′ (⊥ b)", "relative_intensity": 36, "raman_active": true, "kinetic_energy": "O 81%, Se 18%", "motion": "stretches Se–O antisymmetrically"}, {"frequency_cm-1": 921, "symmetry": "A″ (∥ b)", "relative_intensity": 57, "raman_active": true, "kinetic_energy": "O 79%, Se 17%", "motion": "stretches Se–O antisymmetrically"}, {"frequency_cm-1": 927, "symmetry": "A″ (∥ b)", "relative_intensity": 4, "raman_active": true, "kinetic_energy": "O 82%, Se 17%", "motion": "stretches Se–O antisymmetrically"}, {"frequency_cm-1": 930, "symmetry": "A′ (⊥ b)", "relative_intensity": 5, "raman_active": true, "kinetic_energy": "O 81%", "motion": "stretches Se–O antisymmetrically"}, {"frequency_cm-1": 965, "symmetry": "A″ (∥ b)", "relative_intensity": 7, "raman_active": true, "kinetic_energy": "O 97%", "motion": "stretches Se–O symmetrically"}, {"frequency_cm-1": 972, "symmetry": "A′ (⊥ b)", "relative_intensity": 19, "raman_active": true, "kinetic_energy": "O 88%", "motion": "stretches Se–O symmetrically"}, {"frequency_cm-1": 975, "symmetry": "A″ (∥ b)", "relative_intensity": 56, "raman_active": true, "kinetic_energy": "O 61%, P 38%", "motion": "stretches P–O antisymmetrically"}, {"frequency_cm-1": 979, "symmetry": "A′ (⊥ b)", "relative_intensity": 54, "raman_active": true, "kinetic_energy": "O 70%, P 30%", "motion": "stretches P–O antisymmetrically"}, {"frequency_cm-1": 986, "symmetry": "A′ (⊥ b)", "relative_intensity": 82, "raman_active": true, "kinetic_energy": "O 67%, P 33%", "motion": "stretches P–O antisymmetrically"}, {"frequency_cm-1": 992, "symmetry": "A″ (∥ b)", "relative_intensity": 22, "raman_active": true, "kinetic_energy": "O 64%, P 36%", "motion": "stretches P–O antisymmetrically"}, {"frequency_cm-1": 994, "symmetry": "A′ (⊥ b)", "relative_intensity": 100, "raman_active": true, "kinetic_energy": "O 62%, P 37%", "motion": "stretches P–O antisymmetrically"}, {"frequency_cm-1": 997, "symmetry": "A′ (⊥ b)", "relative_intensity": 53, "raman_active": true, "kinetic_energy": "O 59%, P 40%", "motion": "stretches P–O antisymmetrically"}, {"frequency_cm-1": 1006, "symmetry": "A″ (∥ b)", "relative_intensity": 70, "raman_active": true, "kinetic_energy": "O 60%, P 40%", "motion": "stretches P–O antisymmetrically"}, {"frequency_cm-1": 1017, "symmetry": "A″ (∥ b)", "relative_intensity": 18, "raman_active": true, "kinetic_energy": "O 67%, P 33%", "motion": "stretches P–O antisymmetrically"}, {"frequency_cm-1": 1042, "symmetry": "A″ (∥ b)", "relative_intensity": 0, "raman_active": true, "kinetic_energy": "O 94%", "motion": "stretches P–O"}, {"frequency_cm-1": 1048, "symmetry": "A′ (⊥ b)", "relative_intensity": 3, "raman_active": true, "kinetic_energy": "O 95%", "motion": "stretches P–O"}, {"frequency_cm-1": 1049, "symmetry": "A′ (⊥ b)", "relative_intensity": 40, "raman_active": true, "kinetic_energy": "O 64%, P 35%", "motion": "stretches P–O antisymmetrically"}, {"frequency_cm-1": 1080, "symmetry": "A″ (∥ b)", "relative_intensity": 0, "raman_active": true, "kinetic_energy": "O 99%", "motion": "stretches P–O symmetrically"}, {"frequency_cm-1": 1093, "symmetry": "A′ (⊥ b)", "relative_intensity": 0, "raman_active": true, "kinetic_energy": "O 99%", "motion": "stretches P–O symmetrically"}, {"frequency_cm-1": 1161, "symmetry": "A′ (⊥ b)", "relative_intensity": 19, "raman_active": true, "kinetic_energy": "O 71%, P 28%", "motion": "stretches P–O antisymmetrically"}, {"frequency_cm-1": 1174, "symmetry": "A″ (∥ b)", "relative_intensity": 10, "raman_active": true, "kinetic_energy": "O 69%, P 29%", "motion": "stretches P–O antisymmetrically"}, {"frequency_cm-1": 1188, "symmetry": "A″ (∥ b)", "relative_intensity": 1, "raman_active": true, "kinetic_energy": "O 67%, P 32%", "motion": "stretches P–O antisymmetrically"}]}, "ground_state": {"method": "r²SCAN", "program": "dft", "energy_above_hull_meV_per_atom": 0, "magnetic_order": "none"}, "notes_on_the_results": {"notes": ["The second strongest line, at 986 cm⁻¹, is 82% as strong as the strongest, so a small error could make them change places.", "The Born charges, as means over directions and each element's atoms, are 5.66 for Zr, 4.56 for P, 4.02 for Se and −2.04 for O. A line's dipole needn't follow from the mean Born charges, since their principal values run from 3.36 to 5.29 for P and from −4.81 to −0.82 for O.", "The lowest vibration at Γ, at 22i cm⁻¹, is too near zero to tell whether the crystal would distort."]}, "run_times": {"this_property": ["r²SCAN DFPT Γ-point phonons, permittivity and Born charges with their ground state (34 atoms, 16 k-points, further k-points of its own for the field's response): 3.1 min on 16 vCPUs (Intel Xeon)."]}}